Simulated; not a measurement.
{"series": "Si at the grain boundaries of Ru (hcp)", "what_changes": "the boundary", "about": "These values are gathered from the members' own records, and the series may have further members that aren't given here. A pair of members is compared in the methods that have both. The methods disagree on it if two put it in opposite orders, each by more than any stated margin, and it's otherwise too close to tell if one is within that margin. Signs are counted likewise. A percentage is null where the mean size is within the margin. Agreement between methods doesn't show that they're right.", "quantities": [{"quantity": "segregation energy, in eV: the guest's lowest form at the boundary less its lowest in the bulk, so negative where it's bound", "methods_and_checks": ["r²SCAN relaxations, from a learned potential's search, with the other methods as single points on those structures, scaled to their own lattices. They're at 0 K, with one guest in a small periodic cell. In our tests on 14 cases in metals, twice the area moved the lowest segregation energy by 0.04 eV on average (6% of the mean size, and at most 0.20 eV), and the change in the work of separation by 0.05 eV on average (5% of the mean size, and at most 0.39 eV). Harder searches on other potentials found a form over 0.05 eV lower, in the bulk or at the boundary, in none of 40 random cases, and on the faces in 1 of 40. This sort missed its lab check, of segregation energies in metals. Differences between guests' enthalpies in one metal were off by 0.43 eV, or 139% of their measured size. The median of three of our higher-energy boundaries stood for a polycrystal. Ours is the lowest site's energy at 0 K, while a measurement is made hot, and averages over many sites."], "members": [{"member": "Σ13 (31-40)[0001] symmetric tilt boundary", "r²SCAN": -1.45, "PBEsol": -1.47, "RPBE": -1.36}, {"member": "(10-11)[1-210] symmetric tilt boundary", "r²SCAN": -0.84, "PBEsol": -0.84, "RPBE": -0.78}, {"member": "(11-22)[1-100] symmetric tilt boundary", "r²SCAN": -0.33, "PBEsol": -0.35, "RPBE": -0.32}, {"member": "(10-13)[1-210] symmetric tilt boundary", "r²SCAN": -0.7, "PBEsol": -0.72, "RPBE": -0.66}, {"member": "(10-12)[1-210] symmetric tilt boundary", "r²SCAN": -1.07, "PBEsol": -1.08, "RPBE": -1.0}, {"member": "(11-21)[1-100] symmetric tilt boundary", "r²SCAN": -0.76, "PBEsol": -0.77, "RPBE": -0.71}, {"member": "(20-21)[1-210] symmetric tilt boundary", "r²SCAN": -0.66, "PBEsol": -0.68, "RPBE": -0.64}, {"member": "Σ7 (0001) twist boundary", "r²SCAN": -0.62, "PBEsol": -0.64, "RPBE": -0.6}, {"member": "Σ7 (21-30)[0001] symmetric tilt boundary", "r²SCAN": -1.37, "PBEsol": -1.42, "RPBE": -1.31}, {"member": "(11-23)[1-100] symmetric tilt boundary", "r²SCAN": -1.02, "PBEsol": -1.06, "RPBE": -0.97}, {"member": "(21-31) twin boundary", "r²SCAN": -1.13, "PBEsol": -1.16, "RPBE": -1.08}, {"member": "(11-24)[1-100] symmetric tilt boundary", "r²SCAN": -1.17, "PBEsol": -1.16, "RPBE": -1.13}], "agreement": {"margin": 0.05, "all methods": {"on_each_member's_sign": {"agree": 12, "disagree": 0}, "on_each_pair's_order": {"agree": 60, "disagree": 0, "too_close_to_tell": 6}}, "PBEsol against r²SCAN": {"on_each_member's_sign": {"agree": 12, "disagree": 0}, "on_each_pair's_order": {"agree": 60, "disagree": 0, "too_close_to_tell": 6}, "mean_difference": -0.0192, "mean_absolute_difference_as_percent_of_the_mean_size": 2.2, "mean_absolute_difference_in_changes_between_members_as_percent_of_their_mean_size": 4.7}, "RPBE against r²SCAN": {"on_each_member's_sign": {"agree": 12, "disagree": 0}, "on_each_pair's_order": {"agree": 60, "disagree": 0, "too_close_to_tell": 6}, "mean_difference": 0.0467, "mean_absolute_difference_as_percent_of_the_mean_size": 5.0, "mean_absolute_difference_in_changes_between_members_as_percent_of_their_mean_size": 6.7}}}, {"quantity": "change in the ideal work of separation, in eV for each guest, when the boundary is parted into two free faces, with the guest in its lowest form on or just under either face", "methods_and_checks": ["r²SCAN relaxations, from a learned potential's search, with the other methods as single points on those structures, scaled to their own lattices. They're at 0 K, with one guest in a small periodic cell. In our tests on 14 cases in metals, twice the area moved the lowest segregation energy by 0.04 eV on average (6% of the mean size, and at most 0.20 eV), and the change in the work of separation by 0.05 eV on average (5% of the mean size, and at most 0.39 eV). Harder searches on other potentials found a form over 0.05 eV lower, in the bulk or at the boundary, in none of 40 random cases, and on the faces in 1 of 40. This sort passed its lab check, of the sign of a guest's effect on cohesion in metals. Most of those measurements are loose, and the size of the change is unchecked."], "members": [{"member": "Σ13 (31-40)[0001] symmetric tilt boundary", "note": "In r²SCAN and RPBE, on the faces, the cell without the guest is magnetic, which may be an artefact.", "r²SCAN": -0.44, "PBEsol": -0.49, "RPBE": -0.35}, {"member": "(10-11)[1-210] symmetric tilt boundary", "r²SCAN": -0.6, "PBEsol": -0.63, "RPBE": -0.53}, {"member": "(11-22)[1-100] symmetric tilt boundary", "note": "In r²SCAN, on the faces, the cell without the guest is magnetic, which may be an artefact.", "r²SCAN": -1.33, "PBEsol": -1.31, "RPBE": -1.17}, {"member": "(10-13)[1-210] symmetric tilt boundary", "note": "In r²SCAN, on the faces, the cell without the guest is magnetic, which may be an artefact.", "r²SCAN": -0.89, "PBEsol": -0.9, "RPBE": -0.78}, {"member": "(10-12)[1-210] symmetric tilt boundary", "r²SCAN": -0.59, "PBEsol": -0.58, "RPBE": -0.48}, {"member": "(11-21)[1-100] symmetric tilt boundary", "note": "In r²SCAN, on the faces, the cell without the guest is magnetic, which may be an artefact.", "r²SCAN": -1.19, "PBEsol": -1.23, "RPBE": -1.06}, {"member": "(20-21)[1-210] symmetric tilt boundary", "note": "In r²SCAN, on the faces, the cell without the guest is magnetic, which may be an artefact.", "r²SCAN": -0.92, "PBEsol": -0.9, "RPBE": -0.78}, {"member": "Σ7 (0001) twist boundary", "r²SCAN": -0.57, "PBEsol": -0.55, "RPBE": -0.47}, {"member": "Σ7 (21-30)[0001] symmetric tilt boundary", "note": "In r²SCAN, PBEsol and RPBE, on the faces, the cell without the guest is magnetic, which may be an artefact.", "r²SCAN": -0.55, "PBEsol": -0.65, "RPBE": -0.52}, {"member": "(11-23)[1-100] symmetric tilt boundary", "note": "In r²SCAN, on the faces, the cell without the guest is magnetic, which may be an artefact.", "r²SCAN": -0.88, "PBEsol": -0.85, "RPBE": -0.72}, {"member": "(21-31) twin boundary", "note": "In r²SCAN, on the faces, the cell without the guest is magnetic, which may be an artefact.", "r²SCAN": -0.75, "PBEsol": -0.74, "RPBE": -0.6}, {"member": "(11-24)[1-100] symmetric tilt boundary", "note": "In r²SCAN, on the faces, the cell without the guest is magnetic, which may be an artefact.", "r²SCAN": -0.78, "PBEsol": -0.87, "RPBE": -0.7}], "agreement": {"margin": 0.05, "all methods": {"on_each_member's_sign": {"agree": 12, "disagree": 0}, "on_each_pair's_order": {"agree": 53, "disagree": 0, "too_close_to_tell": 13}}, "PBEsol against r²SCAN": {"on_each_member's_sign": {"agree": 12, "disagree": 0}, "on_each_pair's_order": {"agree": 53, "disagree": 0, "too_close_to_tell": 13}, "mean_difference": -0.0175, "mean_absolute_difference_as_percent_of_the_mean_size": 4.5, "mean_absolute_difference_in_changes_between_members_as_percent_of_their_mean_size": 16.4}, "RPBE against r²SCAN": {"on_each_member's_sign": {"agree": 12, "disagree": 0}, "on_each_pair's_order": {"agree": 55, "disagree": 0, "too_close_to_tell": 11}, "mean_difference": 0.111, "mean_absolute_difference_as_percent_of_the_mean_size": 14.0, "mean_absolute_difference_in_changes_between_members_as_percent_of_their_mean_size": 15.1}}}]}